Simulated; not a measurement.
{"formula": "Zr8Pd3Au", "space_group": "P4/mmm", "property": "plasma frequency and Fermi velocity", "method": {"name": "r²SCAN", "program": "The DFT code and BoltzTraP2 26.3.1", "known_error": "In our tests on 28 metals, its plasma frequencies missed the measured ones by 13% in the median and were mostly too high, most of all in the magnets Fe and FeSn, at 1.7 and 2.6 times the measured."}, "notes": ["BoltzTraP2 interpolated the bands from 570 irreducible k-points. The sums over the Fermi surface are at 300 K, without spin–orbit coupling. The plasma frequency is Drude's, unscreened. All electrons are taken to have one mean free path λ, which isn't calculated. Correlations that make electrons heavier are left out."], "structure": {"cell": {"a": 3.325, "c": 22.032}, "sites": [["Zr", "2g", 0, 0, 0.1689], ["Zr", "2g", 0, 0, 0.3231], ["Zr", "2h", 0.5, 0.5, 0.0771], ["Zr", "2h", 0.5, 0.5, 0.4164], ["Pd", "1a", 0, 0, 0], ["Pd", "2h", 0.5, 0.5, 0.2466], ["Au", "1b", 0, 0, 0.5]], "relaxed_in": "r²SCAN", "starting_structure": "a guess, made by putting other elements into another crystal's structure, and relaxing or resizing it with learned potentials"}, "values": {"plasma_frequency_eV": 3.83, "rms_fermi_velocity_1e5_m_per_s": 4.46, "resistivity_times_mean_free_path_1e-16_ohm_m2": 16.4, "lowest_plasma_frequency_eV": 2.94, "highest_plasma_frequency_eV": 4.21, "resistivity_times_mean_free_path_along_best_axis_1e-16_ohm_m2": 13.4, "resistivity_times_mean_free_path_along_worst_axis_1e-16_ohm_m2": 30.5}, "ground_state": {"method": "r²SCAN", "program": "dft", "energy_above_hull_meV_per_atom": 2, "magnetic_order": "none"}, "notes_on_the_results": {"notes": ["The plasma frequency is 4.21 eV in the ab plane and 2.94 along c, with a root mean square of 3.83. On their own k-mesh, these sums have 0.58 states per eV and atom at the Fermi level.", "The resistivity times λ is 13.4 × 10⁻¹⁶ Ω m² in the ab plane and 30.5 along c, with a harmonic mean of 16.4."]}, "run_times": {"this_property": ["r²SCAN single point with band energies, 7 runs (12 atoms, 196 k-points): from 11 s (bands at 56 k-points) to 34 s (bands at 320 k-points) on 16 vCPUs (AMD EPYC), summing to 2.7 min.", "BoltzTraP2, band interpolation and Boltzmann transport, 4 runs (12 atoms, 9 bands): from 3 s (56 irreducible k-points) to 8 s (570 irreducible k-points) on 4 vCPUs (AMD EPYC), summing to 19 s.", "Together these used 45 vCPU-minutes."]}}